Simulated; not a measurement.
{"material": "amorphous Ge₃₆Si₁₄Te₅₀", "family": "chalcogenide glasses", "design": {"Ge": 36, "As": 0, "Sb": 0, "Si": 14, "Ga": 0, "chalcogens": {"Te": 100}}, "nominal_atomic_percent": {"Ge": 36, "Si": 14, "Te": 50.0}, "method": "One small cell of this glass, which a learned potential quenched from the melt. r²SCAN-D3 in the DFT code relaxed the atoms without spin, in a cell whose volume the potential had set, and HSE06 was run on the result. A gap lies between a cell's highest filled and lowest empty levels at Γ. The gap without tail states leaves about four orbitals per hundred atoms out of each band. The formation energy is from the elements' crystals, with no correction. The quench is many orders of magnitude faster than any real melt's, and the glass has no hydrogen or pores, so a deposited film may be denser or lighter. This composition may crystallise or unmix when it is really melted. In tests r²SCAN-D3 lowered the potential's resting cells by 20 to 75 meV/atom, so the potential's structures are approximate.", "check_against_measurements": "None of these values has been checked against measurements.", "atoms_in_the_cell": {"Ge": 28, "Si": 11, "Te": 39}, "shows_crystalline_order": false, "formation_energy_ev_per_atom": 0.07, "r2scan_gap_ev": 0.26, "r2scan_gap_without_tail_states_ev": 1.026, "hse06_gap_ev": 0.344, "hse06_gap_without_tail_states_ev": 1.294, "relaxation": {"converged": true, "steps": 8, "energy_change_ev": -1.521, "largest_force_left_ev_per_angstrom": 0.048}, "structure_from_the_learned_potential": {"cubic_cell_side_angstrom": 13.566, "positions_angstrom": {"Ge": [[3.553, 7.585, 13.048], [2.559, 5.851, 4.521], [4.871, 1.967, 0.328], [12.218, 4.901, 1.726], [6.202, 9.906, 3.408], [8.741, 6.389, 3.417], [5.237, 12.973, 0.544], [10.148, 11.339, 4.874], [2.834, 2.529, 1.665], [6.854, 2.131, 9.478], [7.315, 8.034, 2.009], [3.428, 3.683, 3.788], [11.559, 2.62, 8.944], [9.349, 12.494, 1.096], [13.242, 5.694, 7.144], [3.699, 12.988, 4.09], [7.013, 3.877, 7.571], [12.578, 3.009, 13.457], [9.384, 9.291, 6.047], [3.722, 6.527, 6.639], [12.418, 9.961, 10.806], [1.569, 7.197, 7.828], [10.766, 5.918, 7.107], [9.703, 12.847, 8.856], [6.343, 5.635, 11.688], [1.704, 10.446, 1.6], [12.137, 0.501, 6.041], [12.735, 11.962, 2.513]], "Si": [[10.383, 6.026, 11.133], [9.604, 6.823, 9.012], [5.193, 12.246, 10.329], [3.125, 7.492, 2.894], [5.837, 3.652, 3.693], [2.583, 9.502, 10.013], [9.951, 9.425, 13.179], [0.181, 5.628, 4.796], [3.696, 2.4, 5.825], [10.238, 7.215, 5.127], [2.326, 11.057, 11.763]], "Te": [[0.116, 11.353, 12.867], [11.73, 7.739, 12.527], [6.922, 12.689, 12.101], [1.911, 0.08, 2.154], [5.088, 3.072, 11.378], [0.461, 3.332, 7.787], [9.883, 3.482, 6.859], [2.978, 13.321, 10.913], [1.304, 9.814, 7.87], [1.996, 7.075, 10.436], [9.231, 1.515, 10.445], [2.279, 0.376, 6.201], [6.719, 5.668, 4.988], [12.386, 7.552, 3.782], [7.598, 8.641, 12.994], [6.017, 13.472, 8.299], [4.009, 10.343, 0.002], [5.078, 9.801, 9.613], [9.83, 4.142, 2.656], [6.947, 2.948, 1.544], [11.137, 0.554, 2.283], [10.399, 10.094, 2.043], [5.102, 6.501, 1.606], [3.49, 9.797, 3.959], [6.161, 1.725, 5.375], [13.272, 3.411, 3.721], [12.342, 4.406, 10.995], [9.912, 9.303, 8.646], [9.366, 0.031, 6.091], [1.568, 3.703, 13.306], [12.365, 13.46, 8.718], [6.906, 12.395, 2.635], [3.974, 4.061, 7.788], [12.771, 11.475, 5.255], [7.108, 6.29, 9.001], [1.312, 7.675, 1.112], [6.824, 9.639, 5.938], [8.75, 4.705, 12.485], [10.326, 11.472, 11.763]]}}, "structure_relaxed_by_dft": {"cubic_cell_side_angstrom": 13.566, "positions_angstrom": {"Ge": [[3.53, 7.35, 13.053], [2.501, 5.916, 4.604], [5.063, 2.031, 0.421], [12.144, 5.113, 1.71], [6.323, 9.992, 3.282], [8.676, 6.505, 3.554], [5.078, 13.037, 0.315], [10.165, 11.498, 4.848], [2.849, 2.562, 1.544], [6.923, 2.144, 9.555], [7.381, 8.125, 1.899], [3.332, 3.763, 3.678], [11.425, 2.526, 9.032], [9.33, 12.591, 1.125], [13.139, 5.675, 7.144], [3.697, 12.961, 4.16], [6.874, 3.766, 7.559], [12.641, 3.263, 13.529], [9.433, 9.509, 6.179], [3.671, 6.536, 6.748], [12.428, 9.9, 10.75], [1.468, 7.149, 7.818], [10.627, 5.91, 7.141], [9.559, 12.804, 8.779], [6.427, 5.625, 11.825], [1.78, 10.402, 1.501], [12.234, 0.567, 6.071], [12.936, 12.097, 2.5]], "Si": [[10.396, 5.998, 11.181], [9.5, 6.785, 9.091], [5.439, 12.229, 10.269], [3.181, 7.376, 2.876], [5.79, 3.617, 3.672], [2.855, 9.391, 9.835], [9.857, 9.472, 13.157], [0.115, 5.658, 4.801], [3.458, 2.439, 5.733], [10.189, 7.391, 5.245], [2.525, 10.865, 11.63]], "Te": [[0.295, 11.237, 12.673], [11.67, 7.785, 12.537], [7.067, 12.648, 12.133], [2.026, 13.343, 2.004], [5.21, 3.097, 11.484], [0.25, 3.28, 7.806], [9.751, 3.465, 7.0], [3.16, 13.143, 10.85], [1.493, 9.821, 7.766], [2.097, 7.033, 10.394], [9.259, 1.397, 10.544], [2.08, 0.405, 6.149], [6.578, 5.738, 4.926], [12.433, 7.751, 4.056], [7.523, 8.615, 12.825], [6.178, 13.49, 8.261], [4.07, 10.067, 13.512], [5.372, 9.748, 9.595], [9.969, 4.333, 3.071], [7.205, 2.912, 1.689], [11.131, 0.503, 2.441], [10.027, 10.086, 2.057], [5.217, 6.435, 1.547], [3.66, 9.754, 3.809], [5.766, 1.505, 5.152], [13.198, 3.471, 3.623], [12.429, 4.494, 10.982], [9.496, 9.309, 8.848], [9.399, 0.129, 6.158], [1.631, 3.996, 13.337], [12.305, 13.423, 8.778], [6.743, 12.528, 2.51], [3.695, 3.972, 7.766], [12.844, 11.549, 5.188], [7.014, 6.081, 9.085], [1.324, 7.518, 1.139], [6.828, 9.643, 5.834], [8.832, 4.698, 12.596], [10.405, 11.459, 11.758]]}}, "run_times": ["a learned potential's quench at 0.5 K/ps in LAMMPS, 4 melts to a run, 4 runs (400 atoms): 4,768 to 4,791 s each on 4 vCPUs (Intel Xeon).", "a learned potential's quench of 6 small cells in LAMMPS (80 atoms): 169 s on 4 vCPUs (AMD EPYC).", "r²SCAN-D3 relaxation, 6 runs (78 to 80 atoms): 110 to 391 s each on 16 vCPUs (Intel Xeon).", "r²SCAN-D3 single point, 6 runs (78 to 80 atoms): 12 to 37 s each on 16 vCPUs (Intel Xeon).", "HSE06 single point, 6 runs (78 to 80 atoms): 42 to 131 s each on 16 vCPUs (Intel Xeon)."]}